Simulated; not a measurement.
{"property": "the segregation of a surface solute to a step, and its effect on the step's energy", "crystal": "fcc Ir", "terrace": "(111)", "step": "the B step (close-packed, with a triangular microfacet)", "guest": "In", "series": ["Solutes at the B step (close-packed, with a triangular microfacet) on Ir(111), by the guest", "In as a solute at steps, by the surface and its step"], "method": "Plane-wave PAW DFT in VASP 6.6.1, in r²SCAN+rVV10, PBEsol and RPBE, with the datasets In_d and Ir (made for PBE), a cutoff of 400 eV and 0.3 eV of first-order Methfessel–Paxton smearing, from which the energies are extrapolated to none. In rVV10, b is 11.95. PBEsol relaxed the atoms, keeping their symmetry, until no force passed 0.015 eV/Å, with rough real-space projectors and 8 k-points in the whole zone. Each method's energy is a single point on that structure, stretched to the method's own bulk lattice, on 18 k-points in PBEsol and as dense a mesh in the others. The runs have no spin. There is no spin–orbit, zero-point or thermal term. No reconstruction was tried, though some real faces and edges have one. The slab is a (332) vicinal face of 81 atoms, about 5 layers thick with its lowest 39 atoms held, whose terraces are 12.5 Å wide. It has one guest in each 8.1 Å along the steps. All sites share that cell and k-mesh, and the single points have a dipole correction.", "definitions": "The guest took the place of one Ir atom in the top layer: in the terrace's middle, in the step's edge, or in its foot, which is the lower terrace's first bare row. It was also added against the step, where the next row would begin, and in each sort of hollow in the terrace's middle. Those slabs have one more Ir atom, which is counted at the bulk metal's energy, as if it came from a kink. Deeper sites, kinks and pairs of guests weren't tried, and any of them may lie lower. The binding is the lowest energy in the terrace's middle less the lowest at the step, so a positive one means that the guest gathers at steps. The ratio of occupancies is the Boltzmann factor of that alone, for dilute guests in equilibrium. The change in the step's energy is for moving one guest from the terraces to each 8.1 Å of step. Distances are PBEsol's, with the edge and the terrace's plane taken at the unrelaxed sites, and neighbours' coordinates are along the step, across it towards the lower terrace, and up from the terrace. A change in the work function is from the clean slab's, is converged only to about 0.04 eV, and is left out where a run's density hadn't settled enough for that.", "known_errors": "This method missed our check against 30 observations of whether a guest gathers at steps, which asked it to beat always guessing steps. The sign of r²SCAN+rVV10's binding was right in 27 of the 29 that it was run on, and PBEsol's and RPBE's in 28 of 30, exactly as many as by that guess. Every wrong sign was that of a binding within about 0.06 eV of zero, and r²SCAN+rVV10's for Fe in Pt compared unlike magnetic states. The test is weak: only two of the observed guests stay on terraces, several were seen as rows and not as single atoms, and it doesn't test the binding's size. Those counts are for our usual k-mesh. On a denser one, r²SCAN+rVV10's binding of S on Cu(100) goes from just under zero to 0.02 eV, which makes that sign wrong too. The cell's size is the largest numerical error that we found. In PBEsol tests of guests on Cu, Mo and Ru, terraces about 1.5 times as wide moved the binding by 0.01 to 0.12 eV, which is 5 to 40% of those over 0.1 eV. From five to seven layers, that of Cu in Mo ranged from 0.30 to 0.35 eV. From five to eight, that of In in Cu fell from 0.13 to 0.09 eV, though on a denser k-mesh only from 0.11 to 0.10. Denser meshes moved four guests' bindings by at most 0.02 eV (17%), but that of S on a thinner slab of Cu(100) from 0.03 to 0.06 eV. For 40 guests on Cu and Ag that we chose for their sensitivity to the mesh, one 1.4 times as dense each way as our usual one moved the bindings by a median of 0.03 eV and by at most 0.05 eV, and those over 0.1 eV by 4 to 30%. On Al, a mesh 1.7 times as dense each way as our usual one moved them by up to 0.05 eV, which took that of Ag from 0.25 to 0.20 eV (20%). Relaxing in each method moved those of In and O on Cu, which have no spin, by under 0.01 eV (5%). In r²SCAN+rVV10 it lowered that of Mo in Cu, whose moment differs between methods, by 0.03 eV (19%). Randomly moved starts found no lower site in four cases.", "binding_to_the_step_eV": {"r²SCAN+rVV10": 0.62, "PBEsol": 0.66, "RPBE": 0.56}, "agreement": "The methods agree on its sign, and their range is 16% of their mean.", "energies_relative_to_that_in_the_terrace_eV": {"in the edge": {"r²SCAN+rVV10": -0.62, "PBEsol": -0.66, "RPBE": -0.56}, "in the foot": {"r²SCAN+rVV10": 1.37, "PBEsol": 1.41, "RPBE": 1.3}, "added against the step": {"r²SCAN+rVV10": -0.34, "PBEsol": -0.42, "RPBE": -0.36}, "added on the terrace": {"r²SCAN+rVV10": 0.42, "PBEsol": 0.36, "RPBE": 0.16}}, "lowest_at_the_step": {"r²SCAN+rVV10": "in the edge", "PBEsol": "in the edge", "RPBE": "in the edge"}, "check_of_the_k_mesh": "On the relaxations' mesh, which is about 1.5 times as coarse each way, PBEsol's binding changes by +37 meV (6%), and its energies relative to the terrace by up to 37 meV. The values' own mesh usually errs by much less.", "log10_of_the_ratio_of_the_best_step_site's_occupancy_to_the_best_terrace_site's": {"25 °C": {"r²SCAN+rVV10": 10.5, "PBEsol": 11.2, "RPBE": 9.5}, "200 °C": {"r²SCAN+rVV10": 6.6, "PBEsol": 7.0, "RPBE": 6.0}, "400 °C": {"r²SCAN+rVV10": 4.6, "PBEsol": 5.0, "RPBE": 4.2}}, "change_in_the_step's_energy_at_this_coverage_meV_per_ang": {"r²SCAN+rVV10": -76, "PBEsol": -81, "RPBE": -68}, "clean_step_energy_from_thicker_slabs_meV_per_ang": {"r²SCAN+rVV10": 237, "PBEsol": 239, "RPBE": 188}, "sites": [{"site": 1, "place": "in the terrace", "nearest_atoms": "6 Ir of the terrace at 2.81 to 2.83 Å and 3 Ir beneath the surface at 3.14 to 3.17 Å", "above_the_terrace's_plane_ang": 0.52, "energy_relative_to_that_in_the_terrace_eV": {"r²SCAN+rVV10": 0.0, "PBEsol": 0.0, "RPBE": 0.0}, "neighbours_from_the_guest_ang": ["Ir 1.37 2.38 -0.60", "Ir -1.37 2.38 -0.60", "Ir 1.38 -2.38 -0.58", "Ir -1.38 -2.38 -0.58", "Ir 2.77 -0.03 -0.59", "Ir -2.77 -0.03 -0.59", "Ir 1.34 0.75 -2.74", "Ir -1.34 0.75 -2.74", "Ir 0.00 -1.58 -2.75"]}, {"site": 2, "place": "in the edge", "nearest_atoms": "2 Ir of the edge at 2.80 Å, 2 Ir of the terrace at 2.86 Å, 2 Ir of the foot at 2.90 Å and 1 Ir beneath the surface at 2.96 Å", "beyond_the_edge_ang": 0.05, "above_the_edge_ang": 0.25, "energy_relative_to_that_in_the_terrace_eV": {"r²SCAN+rVV10": -0.62, "PBEsol": -0.66, "RPBE": -0.56}, "neighbours_from_the_guest_ang": ["Ir 2.77 -0.20 -0.35", "Ir -2.77 -0.20 -0.35", "Ir -1.38 -2.48 -0.33", "Ir 1.38 -2.48 -0.33", "Ir -1.36 0.76 -2.44", "Ir 1.36 0.76 -2.44", "Ir 0.00 -1.62 -2.48"]}, {"site": 3, "place": "in the foot", "nearest_atoms": "2 Ir of the edge at 2.67 Å, 2 Ir of the terrace at 2.69 Å, 2 Ir of the foot at 2.78 Å and 5 Ir beneath the surface at 2.91 to 3.07 Å", "beyond_the_edge_ang": 0.99, "above_the_edge_ang": -1.91, "energy_relative_to_that_in_the_terrace_eV": {"r²SCAN+rVV10": 1.37, "PBEsol": 1.41, "RPBE": 1.3}, "neighbours_from_the_guest_ang": ["Ir 1.40 -1.23 1.92", "Ir -1.40 -1.23 1.92", "Ir 1.40 2.26 -0.37", "Ir -1.40 2.26 -0.37", "Ir 2.76 -0.15 -0.22", "Ir -2.76 -0.15 -0.22", "Ir 1.36 0.55 -2.52", "Ir -1.36 0.55 -2.52", "Ir 1.36 -2.59 -0.32", "Ir -1.36 -2.59 -0.32", "Ir 0.00 -1.78 -2.50"]}, {"site": 4, "place": "added against the step", "nearest_atoms": "1 Ir of the foot at 2.78 Å, 2 Ir of the edge at 2.82 Å and 2 Ir of the terrace at 2.83 Å", "beyond_the_edge_ang": 2.32, "above_the_edge_ang": 0.09, "energy_relative_to_that_in_the_terrace_eV": {"r²SCAN+rVV10": -0.34, "PBEsol": -0.42, "RPBE": -0.36}, "neighbours_from_the_guest_ang": ["Ir 0.00 -1.55 -2.31", "Ir -1.37 -2.46 -0.18", "Ir 1.37 -2.46 -0.18", "Ir -1.37 0.84 -2.33", "Ir 1.37 0.84 -2.33"]}, {"site": 5, "place": "added on the terrace, in an hcp hollow", "nearest_atoms": "3 Ir of the terrace at 2.77 Å", "above_the_terrace's_plane_ang": 2.2, "energy_relative_to_that_in_the_terrace_eV": {"r²SCAN+rVV10": 0.42, "PBEsol": 0.36, "RPBE": 0.16}, "neighbours_from_the_guest_ang": ["Ir 0.00 1.61 -2.25", "Ir -1.40 -0.81 -2.24", "Ir 1.40 -0.81 -2.24"]}, {"site": 6, "place": "added on the terrace, in an fcc hollow", "nearest_atoms": "3 Ir of the terrace at 2.78 Å", "above_the_terrace's_plane_ang": 2.24, "energy_above_this_place's_lowest_in_the_relaxations_eV": {"PBEsol": 0.03}}], "clean_slab_in_PBEsol": {"work_function_eV": 5.41, "atom_of_the_terrace": {"neighbours_within_3.3_ang": 9, "filled_d_states'_centre_relative_to_the_Fermi_level_eV": -3.15}, "atom_of_the_foot": {"neighbours_within_3.3_ang": 11, "filled_d_states'_centre_relative_to_the_Fermi_level_eV": -3.54}, "atom_of_the_edge": {"neighbours_within_3.3_ang": 7, "filled_d_states'_centre_relative_to_the_Fermi_level_eV": -2.91}}, "bulk_lattices_ang": {"r²SCAN+rVV10": {"a": 3.848}, "PBEsol": {"a": 3.835}, "RPBE": {"a": 3.888}}, "run_times": ["r²SCAN+rVV10 fit of a bulk lattice, in VASP (1 atoms): 113 s on 16 vCPUs (AMD EPYC).", "PBEsol fit of a bulk lattice, in VASP (1 atoms): 34 s on 16 vCPUs (AMD EPYC).", "RPBE fit of a bulk lattice, in VASP (1 atoms): 33 s on 16 vCPUs (AMD EPYC).", "PBEsol relaxation of a slab, in VASP (27 atoms): 611 s on 16 vCPUs (AMD EPYC).", "PBEsol relaxation of a slab, in VASP, 6 runs (81 to 82 atoms): 668 to 1,536 s each on 32 vCPUs (AMD EPYC, Intel Xeon).", "PBEsol single point of a slab, in VASP, 7 runs (81 to 82 atoms): 823 to 1,291 s each on 32 vCPUs (AMD EPYC, Intel Xeon).", "r²SCAN+rVV10 single point of a slab, in VASP, 5 runs (81 to 82 atoms): 1,342 to 1,938 s each on 32 vCPUs (AMD EPYC).", "RPBE single point of a slab, in VASP, 5 runs (81 to 82 atoms): 958 to 1,488 s each on 32 vCPUs (AMD EPYC)."]}